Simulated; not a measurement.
{"material": "amorphous Si₇₉Sc₁₃Al₈ oxynitride with 26% N", "family": "silicate, aluminate and oxynitride glasses", "design": {"Al": 8, "Mg": 0, "Sr": 0, "La": 0, "Y": 0, "Sc": 13, "Ta": 0, "Ti": 0, "nitrogen": 26}, "nominal_atomic_percent": {"Si": 29.51, "Sc": 4.86, "Al": 2.99, "O": 46.36, "N": 16.29}, "method": "One small cell of this glass, which a learned potential quenched from the melt. r²SCAN in the DFT code relaxed the atoms without spin, in a cell whose volume the potential had set, and HSE06 was run on the result. A gap lies between a cell's highest filled and lowest empty levels at Γ, so tail and defect states count. The formation energy is from the elements' crystals and O₂ and N₂ molecules, with no correction. The quench is many orders of magnitude faster than any real melt's, and the glass has no hydrogen or pores, so a deposited film may be denser or lighter. This composition may crystallise, unmix or lose nitrogen when it is really melted.", "check_against_measurements": "None of these values has been checked against measurements.", "atoms_in_the_cell": {"Al": 2, "N": 14, "O": 38, "Sc": 4, "Si": 25}, "shows_crystalline_order": false, "formation_energy_ev_per_atom": -2.423, "r2scan_gap_ev": 3.587, "hse06_gap_ev": 4.749, "relaxation": {"converged": true, "steps": 7, "energy_change_ev": -0.147, "largest_force_left_ev_per_angstrom": 0.059}, "structure_from_the_learned_potential": {"cubic_cell_side_angstrom": 10.285, "positions_angstrom": {"Al": [[7.74, 10.027, 2.565], [9.103, 7.121, 9.503]], "N": [[3.073, 6.756, 1.091], [7.001, 3.651, 8.475], [2.691, 9.214, 10.064], [7.708, 0.889, 9.411], [5.793, 2.498, 0.176], [1.285, 8.941, 2.348], [8.312, 1.489, 6.778], [2.123, 6.777, 3.896], [2.298, 1.272, 3.383], [0.189, 0.156, 9.413], [0.637, 7.555, 9.584], [0.83, 5.833, 1.448], [3.063, 9.138, 4.935], [3.984, 9.369, 2.344]], "O": [[3.887, 3.223, 4.616], [8.853, 0.137, 3.852], [9.714, 7.115, 3.318], [6.368, 2.763, 5.402], [6.655, 3.519, 2.622], [1.985, 5.233, 9.212], [9.574, 2.669, 9.038], [4.107, 3.781, 8.83], [2.112, 3.122, 7.424], [2.419, 4.215, 2.798], [6.567, 0.94, 1.81], [7.102, 8.531, 6.022], [4.483, 9.329, 7.763], [8.424, 8.643, 8.969], [8.608, 6.752, 0.845], [0.477, 8.853, 5.079], [1.734, 2.737, 9.952], [10.267, 1.775, 1.27], [8.688, 9.722, 1.152], [8.492, 4.142, 6.443], [7.387, 5.444, 4.157], [8.618, 2.937, 4.232], [3.018, 0.952, 8.611], [4.391, 6.987, 5.944], [4.237, 2.552, 2.168], [9.038, 4.653, 2.361], [1.585, 8.892, 7.493], [6.609, 5.984, 6.891], [4.597, 6.961, 9.039], [8.73, 5.861, 8.42], [4.883, 0.807, 4.263], [5.433, 5.074, 0.283], [4.779, 7.199, 3.577], [5.179, 10.165, 10.083], [5.635, 7.56, 1.115], [1.743, 0.816, 6.226], [6.68, 8.789, 3.154], [4.292, 1.726, 6.643]], "Sc": [[5.519, 7.72, 7.515], [6.485, 6.885, 4.972], [0.373, 0.588, 2.726], [8.513, 9.863, 5.8]], "Si": [[0.352, 1.85, 9.991], [8.847, 9.946, 9.828], [3.899, 9.958, 9.1], [7.977, 2.77, 5.725], [8.143, 2.208, 8.37], [7.921, 4.16, 3.378], [3.071, 2.793, 3.26], [4.917, 2.139, 5.239], [2.775, 1.66, 7.18], [5.778, 2.484, 1.844], [9.529, 6.13, 1.973], [2.689, 8.689, 1.402], [4.718, 6.535, 0.27], [1.756, 9.482, 5.999], [5.314, 8.321, 2.478], [7.696, 4.991, 7.585], [6.339, 0.941, 0.054], [3.527, 7.478, 4.68], [5.594, 3.827, 9.484], [2.179, 5.765, 2.474], [0.799, 7.944, 3.646], [1.567, 6.358, 0.006], [2.481, 3.732, 8.897], [1.238, 9.07, 9.115], [3.494, 0.062, 3.714]]}}, "structure_relaxed_by_dft": {"cubic_cell_side_angstrom": 10.285, "positions_angstrom": {"Al": [[7.75, 10.005, 2.522], [9.092, 7.11, 9.525]], "N": [[3.076, 6.739, 1.075], [6.981, 3.625, 8.455], [2.685, 9.212, 10.053], [7.703, 0.875, 9.395], [5.745, 2.472, 0.154], [1.273, 8.985, 2.341], [8.318, 1.493, 6.763], [2.152, 6.806, 3.878], [2.307, 1.297, 3.408], [0.179, 0.146, 9.41], [0.626, 7.553, 9.609], [0.832, 5.86, 1.476], [3.092, 9.137, 4.942], [3.99, 9.352, 2.351]], "O": [[3.893, 3.245, 4.627], [8.834, 0.143, 3.828], [9.737, 7.137, 3.346], [6.382, 2.776, 5.395], [6.688, 3.469, 2.597], [1.981, 5.227, 9.232], [9.57, 2.666, 9.026], [4.087, 3.763, 8.81], [2.08, 3.122, 7.426], [2.468, 4.232, 2.781], [6.556, 0.914, 1.761], [7.093, 8.531, 6.004], [4.413, 9.355, 7.712], [8.421, 8.621, 8.94], [8.618, 6.782, 0.879], [0.507, 8.902, 5.069], [1.724, 2.741, 9.959], [10.265, 1.767, 1.264], [8.678, 9.686, 1.116], [8.486, 4.17, 6.446], [7.35, 5.404, 4.159], [8.636, 2.947, 4.242], [3.023, 0.991, 8.631], [4.38, 6.963, 5.959], [4.257, 2.514, 2.187], [9.047, 4.663, 2.372], [1.563, 8.881, 7.49], [6.605, 5.998, 6.946], [4.594, 6.996, 9.055], [8.716, 5.812, 8.492], [4.877, 0.827, 4.28], [5.434, 5.057, 0.254], [4.814, 7.19, 3.616], [5.192, 10.133, 10.033], [5.641, 7.507, 1.135], [1.791, 0.814, 6.236], [6.685, 8.8, 3.145], [4.311, 1.764, 6.667]], "Sc": [[5.47, 7.76, 7.514], [6.474, 6.813, 5.054], [0.388, 0.627, 2.735], [8.457, 9.873, 5.763]], "Si": [[0.348, 1.85, 9.978], [8.838, 9.924, 9.802], [3.882, 9.966, 9.08], [7.995, 2.794, 5.731], [8.136, 2.2, 8.368], [7.932, 4.145, 3.373], [3.099, 2.814, 3.268], [4.926, 2.16, 5.251], [2.79, 1.685, 7.188], [5.783, 2.464, 1.815], [9.53, 6.154, 2.003], [2.677, 8.721, 1.403], [4.711, 6.514, 0.261], [1.795, 9.488, 6.014], [5.326, 8.295, 2.489], [7.694, 4.983, 7.611], [6.327, 0.928, 0.026], [3.546, 7.483, 4.68], [5.576, 3.802, 9.459], [2.199, 5.782, 2.462], [0.827, 7.972, 3.644], [1.566, 6.359, 0.021], [2.466, 3.728, 8.895], [1.216, 9.057, 9.116], [3.495, 0.071, 3.722]]}}, "run_times": ["a learned potential's quench at 7 K/ps in LAMMPS, 4 melts to a run, 4 runs (399 to 404 atoms): 3,518 to 4,807 s each on 4 vCPUs (AMD EPYC).", "a learned potential's quench of 6 small cells in LAMMPS (80 atoms): 200 s on 4 vCPUs (AMD EPYC).", "r²SCAN relaxation, 6 runs (78 to 83 atoms): 14 to 68 s each on 16 vCPUs (AMD EPYC, Intel Xeon).", "r²SCAN single point, 6 runs (78 to 83 atoms): 6 to 7 s each on 16 vCPUs (AMD EPYC, Intel Xeon).", "HSE06 single point, 6 runs (78 to 83 atoms): 12 to 26 s each on 16 vCPUs (AMD EPYC, Intel Xeon)."]}